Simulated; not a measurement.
{"subject": "Segregation of P to the Σ5 (310)[001] symmetric tilt boundary of Ir (fcc)", "series": ["Guests at the Σ5 (310)[001] symmetric tilt boundary of Ir (fcc), in which the guest changes", "P at the grain boundaries of Ir (fcc), in which the boundary changes", "P at the Σ5 (310)[001] symmetric tilt boundary of fcc metals, in which the host changes"], "method": "Plane-wave PAW r²SCAN, at a cutoff of 570 eV, with no spin–orbit coupling, zero-point energy or entropy. The periodic cell has 176 sites and one guest for every 0.94 nm² of the boundary, 9.8 Å from its images. Its size is fixed, and its second boundary, whose atoms are held, is 13.8 Å away. The learned potential PET-MAD proposed forms at the boundary from 52 starts. r²SCAN relaxed 6 of those forms, mostly the likeliest to be lowest. The perfect crystal, in a cell of 108 sites, was searched likewise. The starts had the guest both on sites and in holes, and an atom that it replaces goes to the perfect crystal. A guest beside a vacancy wasn't tried, and a large one may lie lower there. Relaxations ran to 0.015 eV/Å, looser than the program's default, on 4 k-points with a Gaussian smearing of 0.25 eV. Each energy is a single point on 23 k-points, at a smearing of 0.15 eV, with a search for lower electronic states, extrapolated to no smearing. In those the program solves a few k-points and interpolates to the rest, which isn't its default, and the search's trials take a coarser mesh. The other cells' meshes are about as dense. The other methods are such single points on r²SCAN's lowest structures, scaled to their own volume of Ir: PBEsol (330 eV, lengths × 0.9959) and RPBE (330 eV, lengths × 1.011). Neighbours are an element's atoms up to 1.25 times as far as its nearest. A segregation energy is a form's energy less that of the guest's lowest form in the perfect crystal, so a negative one means that the boundary binds it. Whether the guest would dissolve or precipitate isn't tested.", "known_errors": "In our tests on 14 cases in metals, twice the area moved the lowest segregation energy by 0.04 eV on average (6% of the mean size, and at most 0.20 eV), and the change in the work of separation by 0.05 eV on average (5% of the mean size, and at most 0.39 eV). Harder searches on other potentials found a form over 0.05 eV lower, in the bulk or at the boundary, in none of 40 random cases, and on the faces in 1 of 40.", "lab_check": "This sort missed its lab check, of segregation energies in metals. Differences between guests' enthalpies in one metal were off by 0.43 eV, or 139% of their measured size. The median of three of our higher-energy boundaries stood for a polycrystal. Ours is the lowest site's energy at 0 K, while a measurement is made hot, and averages over many sites.", "clean_boundary": {"method": "r²SCAN", "crystal": "fcc", "sigma": 5, "disorientation_deg": 36.87, "energy_J_m2": 1.66, "excess_volume_A": 0.41, "work_of_separation_J_m2": 5.01, "roomiest_hole_radius_A": 2.13, "roomiest_hole_radius_in_the_bulk_A": 1.92, "repeat_in_coincidence_cells": 1, "found_by": "A search of 1,660 trials on interatomic potentials, ranked by the learned PET-MAD, varied the grains' slide, the boundary's number of atoms and its repeat, at the crystal's composition. r²SCAN relaxed the lowest candidates, and this is the lowest of those that ended soundly, or the simplest that ties with it."}, "in_the_perfect_crystal": [{"form": "in place of Ir", "r²SCAN": {"site_without_the_guest": {"neighbours": "12 Ir at a mean 2.72 Å", "Voronoi_volume_A3": 14.2}, "guest_off_that_site_A": 0.43, "guest_to_neighbours_A": {"Ir": [2.42, 2.43, 2.44, 2.45, 2.72, 2.74, 2.75, 2.76]}, "guest_Voronoi_volume_A3": 14.0, "largest_move_of_the_host_A": 0.03, "guest_Bader_charge_e": 0.17}}, {"form": "interstitial", "r²SCAN": {"nearest_site_of_the_clean_cell_A": 1.92, "guest_to_neighbours_A": {"Ir": [2.18, 2.18, 2.18, 2.18, 2.18, 2.18]}, "guest_Voronoi_volume_A3": 10.3, "largest_move_of_the_host_A": 0.26, "guest_Bader_charge_e": 0.82, "above_the_lowest_eV": 1.87}}], "at_the_boundary": [{"form": "interstitial, 0.7 Å from the plane", "such_places_per_nm2": 8.56, "r²SCAN": {"nearest_site_of_the_clean_cell_A": 1.61, "guest_to_neighbours_A": {"Ir": [2.29, 2.29, 2.31, 2.32, 2.47, 2.47, 2.7]}, "guest_Voronoi_volume_A3": 12.8, "largest_move_of_the_host_A": 1.31, "guest_Bader_charge_e": 0.28, "segregation_energy_eV": -2.36}}, {"form": "interstitial, 0.4 Å from the plane", "such_places_per_nm2": 8.56, "r²SCAN": {"nearest_site_of_the_clean_cell_A": 1.66, "guest_to_neighbours_A": {"Ir": [2.17, 2.23, 2.23, 2.25, 2.32]}, "guest_Voronoi_volume_A3": 12.9, "largest_move_of_the_host_A": 0.59, "guest_Bader_charge_e": 0.5, "segregation_energy_eV": -1.83}}, {"form": "near a site of Ir, whose atom it has pushed into a hole, 1.9 Å from the plane", "such_places_per_nm2": 8.56, "r²SCAN": {"site_without_the_guest": {"neighbours": "10 Ir at a mean 2.75 Å", "Voronoi_volume_A3": 16.6}, "guest_off_that_site_A": 0.82, "guest_to_neighbours_A": {"Ir": [2.17, 2.25, 2.29, 2.29, 2.4]}, "guest_Voronoi_volume_A3": 13.0, "largest_move_of_the_host_but_for_the_pushed_atom_A": 0.2, "guest_Bader_charge_e": 0.39, "segregation_energy_eV": -1.75}}, {"form": "in place of Ir, 0.6 Å from the plane", "such_places_per_nm2": 8.56, "r²SCAN": {"site_without_the_guest": {"neighbours": "9 Ir at a mean 2.68 Å", "Voronoi_volume_A3": 15.4}, "guest_off_that_site_A": 0.32, "guest_to_neighbours_A": {"Ir": [2.25, 2.38, 2.38, 2.41, 2.42]}, "guest_Voronoi_volume_A3": 14.0, "largest_move_of_the_host_A": 0.57, "guest_Bader_charge_e": 0.2, "segregation_energy_eV": -1.63}}, {"form": "in place of Ir, 1.8 Å from the plane", "such_places_per_nm2": 8.56, "r²SCAN": {"site_without_the_guest": {"neighbours": "10 Ir at a mean 2.67 Å", "Voronoi_volume_A3": 14.9}, "guest_to_neighbours_A": {"Ir": [2.34, 2.45, 2.45, 2.54, 2.55, 2.69, 2.76, 2.77, 2.86, 2.86]}, "guest_Voronoi_volume_A3": 14.0, "largest_move_of_the_host_A": 0.27, "guest_Bader_charge_e": 0.16, "segregation_energy_eV": -1.49}}, {"form": "near a site of Ir, whose atom it has pushed into a hole, 1.5 Å from the plane", "such_places_per_nm2": 8.56, "r²SCAN": {"site_without_the_guest": {"neighbours": "10 Ir at a mean 2.67 Å", "Voronoi_volume_A3": 14.9}, "guest_off_that_site_A": 0.83, "guest_to_neighbours_A": {"Ir": [2.26, 2.3, 2.3, 2.36, 2.42, 2.54]}, "guest_Voronoi_volume_A3": 13.2, "largest_move_of_the_host_but_for_the_pushed_atom_A": 1.33, "guest_Bader_charge_e": 0.29, "segregation_energy_eV": -1.35}}], "lowest_form": {"segregation_energy_eV": {"r²SCAN": -2.36, "PBEsol": -2.26, "RPBE": -2.15}, "agreement": "The methods agree on the sign. In r²SCAN, PBEsol and RPBE the boundary binds the guest. They span 0.21 eV, or 9% of the largest."}, "cohesion": {"method": "The cell is parted at the weakest cut that was found for the clean boundary (others may be as weak) by 13 Å of vacuum, with a dipole correction, and relaxed. The change in the work of separation is the guest's energy on the faces less that in its lowest form at the boundary (Rice and Wang's measure), so a positive one strengthens it and a negative one embrittles it. This is ideal brittle parting, with no plasticity, and it matters only as far as the guest gathers there. r²SCAN relaxed 3 of the potential's forms on the faces.", "lab_check": "This sort passed its lab check, of the sign of a guest's effect on cohesion in metals. Most of those measurements are loose, and the size of the change is unchecked.", "with_the_guest_in_its_lowest_form_on_or_just_under_either_face": {"form": "added, 0.9 Å beyond the outermost plane of a face", "r²SCAN": {"guest_to_neighbours_A": {"Ir": [2.36, 2.37, 2.39, 2.39]}, "largest_move_of_the_host_A": 0.09, "guest_Bader_charge_e": 0.06, "change_in_work_function_eV": 0.0, "segregation_energy_eV": -4.32}, "change_in_work_of_separation_eV_per_guest": {"r²SCAN": -1.96, "PBEsol": -1.85, "RPBE": -1.81}, "at_this_coverage": {"r²SCAN": {"J_m2": -0.34, "percent_of_the_clean_work": -6.7}}, "agreement": "The methods agree on the sign. In r²SCAN, PBEsol and RPBE it lowers the work of separation of the boundary. They span 0.15 eV, or 8% of the largest."}, "with_the_guest_left_where_that_cut_finds_it": {"form": "added, 1.2 Å beyond the outermost plane of a face", "r²SCAN": {"guest_to_neighbours_A": {"Ir": [2.27, 2.27, 2.34]}, "largest_move_of_the_host_A": 0.08, "guest_Bader_charge_e": 0.12, "change_in_work_function_eV": 0.12, "segregation_energy_eV": -4.06}, "change_in_work_of_separation_eV_per_guest": {"r²SCAN": -1.7, "PBEsol": -1.58, "RPBE": -1.58}, "at_this_coverage": {"r²SCAN": {"J_m2": -0.29, "percent_of_the_clean_work": -5.8}}, "agreement": "The methods agree on the sign. In r²SCAN, PBEsol and RPBE it lowers the work of this parting, which isn't the easiest. They span 0.12 eV, or 7% of the largest."}}, "structure": {"about": "The lowest form at the boundary, relaxed in r²SCAN, in Å, from the guest outwards. The boundary is normal to z.", "cell": [[7.69, 6.079, 0.0], [-7.69, 6.079, 0.0], [0.0, 0.0, 27.56]], "atoms": "P 0.00 0.00 0.00; Ir 1.96 0.26 -1.16; Ir -1.96 0.26 -1.16; Ir 0.00 -2.19 0.75; Ir 0.00 1.52 1.75; Ir -2.04 -0.43 1.32; Ir 2.04 -0.43 1.32; Ir 0.00 2.12 -1.67; Ir 0.00 -0.35 -2.91; Ir 0.00 -0.92 3.09; Ir -1.95 2.62 0.10; Ir 1.96 2.62 0.10; Ir 1.91 -2.20 -2.23; Ir -1.91 -2.20 -2.23; Ir -2.04 -3.62 0.10; Ir 2.04 -3.63 0.10; Ir -3.83 -1.58 -0.44; Ir 3.83 -1.58 -0.44; Ir -1.93 -2.79 2.49; Ir 1.93 -2.79 2.49; Ir -1.92 0.86 3.67; Ir 1.93 0.86 3.67; Ir -1.91 1.46 -3.54; Ir 1.92 1.46 -3.54; Ir 0.00 -3.99 -1.62; Ir -3.85 1.48 1.84; Ir 3.85 1.48 1.84; Ir 0.00 4.53 -0.42; Ir -1.92 3.28 2.53; Ir 1.92 3.28 2.53; Ir -3.84 2.09 -1.69; Ir 3.84 2.09 -1.68; Ir -3.85 -0.36 -2.89; Ir 3.86 -0.36 -2.89; Ir -1.92 3.87 -2.26; Ir 1.92 3.87 -2.26; Ir 0.00 -2.80 -4.05; Ir 0.00 -4.68 1.79; Ir -3.87 -0.96 3.06; Ir 3.87 -0.96 3.06; Ir 0.00 2.69 4.28; Ir -1.92 -0.97 -4.68; Ir 1.92 -0.97 -4.68; Ir 0.00 3.28 -4.10; Ir 0.00 0.86 -5.33; Ir 0.00 -3.39 4.26; Ir -1.92 -1.56 4.90; Ir 1.92 -1.56 4.90; Ir 0.00 0.25 5.50; Ir 5.75 0.20 -1.15; Ir -5.75 0.20 -1.15; Ir -5.76 -0.47 1.28; Ir 5.77 -0.47 1.28; Ir 0.00 5.10 3.03; Ir -3.84 -2.80 -4.09; Ir 3.84 -2.80 -4.09; Ir -3.85 2.69 4.25; Ir 3.85 2.70 4.25; Ir 0.00 5.72 -2.87; Ir -3.85 0.84 -5.30; Ir 3.85 0.84 -5.30; Ir 0.00 -1.60 -6.49; Ir -3.85 0.25 5.48; Ir 3.85 0.25 5.48; Ir -1.91 2.08 6.09; Ir 1.91 2.08 6.09; Ir -1.94 2.70 -5.93; Ir 1.94 2.70 -5.93; Ir -5.78 0.84 3.63; Ir 5.78 0.84 3.63; Ir -5.78 1.47 -3.50; Ir 5.78 1.47 -3.50; Ir -1.91 4.51 4.90; Ir 1.92 4.51 4.90; Ir 0.00 -2.19 6.69; Ir -1.92 -3.39 -5.92; Ir 1.92 -3.39 -5.92; Ir -1.92 0.25 -7.12; Ir 1.93 0.25 -7.12; Ir 0.00 -5.23 -5.30; Ir -5.78 -0.97 -4.70; Ir 5.78 -0.97 -4.70; Ir -1.92 -4.00 6.07; Ir 1.92 -4.00 6.07; Ir -1.92 -0.34 7.32; Ir 1.93 -0.34 7.32; Ir -3.84 -1.59 -6.50; Ir 3.84 -1.59 -6.51; Ir 0.00 3.90 6.72; Ir 0.00 4.49 -6.50; Ir 0.00 -5.84 5.47; Ir 0.00 2.06 -7.73; Ir -3.84 -2.19 6.69; Ir 3.85 -2.19 6.69; Ir 0.00 1.46 7.91; Ir 0.00 -4.01 -7.74; Ir -1.92 -2.18 -8.34; Ir 1.93 -2.18 -8.34; Ir -3.84 2.07 -7.74; Ir 3.85 2.07 -7.74; Ir -3.84 1.45 7.89; Ir 3.85 1.45 7.89; Ir 0.00 -0.37 -8.91; Ir 0.00 -4.63 7.88; Ir -1.92 -2.79 8.51; Ir 1.93 -2.79 8.51; Ir -5.77 0.25 -7.13; Ir 5.77 0.25 -7.13; Ir 0.01 -0.97 9.13; Ir -5.76 -0.35 7.31; Ir 5.77 -0.35 7.31; Ir -1.92 3.30 8.52; Ir 1.93 3.30 8.52; Ir -1.92 3.90 -8.35; Ir 1.93 3.90 -8.35; Ir -3.84 -0.37 -8.91; Ir 3.85 -0.37 -8.91; Ir -1.92 1.44 -9.55; Ir 1.93 1.44 -9.55; Ir -3.84 -0.97 9.13; Ir 3.85 -0.97 9.13; Ir -1.92 0.86 9.73; Ir 1.93 0.86 9.73; Ir 0.01 5.11 9.13; Ir 0.00 -2.78 -10.18; Ir 0.00 5.71 -8.91; Ir 0.00 2.67 10.31; Ir 0.00 3.29 -10.17; Ir 0.00 -3.41 10.30; Ir -1.92 -0.99 -10.78; Ir 1.93 -0.99 -10.78; Ir -1.92 -1.59 10.94; Ir 1.93 -1.60 10.94; Ir -3.84 -2.78 -10.18; Ir 3.85 -2.78 -10.18; Ir -5.77 1.45 -9.55; Ir 5.77 1.45 -9.55; Ir 0.00 0.86 -11.27; Ir -3.84 2.67 10.30; Ir 3.85 2.67 10.30; Ir -5.76 0.86 9.73; Ir 5.77 0.86 9.73; Ir 0.01 0.26 11.57; Ir -3.84 0.86 -11.27; Ir 3.85 0.86 -11.27; Ir -1.92 4.49 10.95; Ir 1.93 4.49 10.95; Ir -3.84 0.26 11.57; Ir 3.85 0.26 11.57; Ir -5.76 -0.99 -10.78; Ir 5.77 -0.99 -10.78; Ir 0.00 -5.22 -11.27; Ir -1.92 2.67 -12.00; Ir 1.93 2.67 -12.00; Ir -1.92 2.05 12.17; Ir 1.93 2.05 12.17; Ir 0.00 -1.48 -12.49; Ir -1.92 -3.41 -12.00; Ir 1.93 -3.41 -12.00; Ir 0.00 -2.18 12.66; Ir 0.00 -5.82 11.57; Ir -1.92 -4.03 12.17; Ir 1.93 -4.03 12.17; Ir -3.84 -1.48 -12.49; Ir 3.85 -1.48 -12.49; Ir 0.00 3.90 12.66; Ir 0.00 4.60 -12.49; Ir -3.84 -2.18 12.66; Ir 3.85 -2.18 12.66; Ir -1.92 -0.37 13.39; Ir 1.93 -0.37 13.39; Ir 0.00 1.56 -13.68; Ir -3.84 1.56 -13.68; Ir 3.85 1.56 -13.68; Ir 0.00 -4.52 -13.68; Ir -5.76 -0.37 13.39; Ir 5.77 -0.37 13.39"}, "run_times": ["relaxations with the learned potential PET-MAD, which propose the guest's sites, 3 runs (108 to 176 atoms): 138 to 528 s each on 16 vCPUs (AMD EPYC).", "r²SCAN relaxation, 3 runs (108 to 109 atoms): 135 to 470 s each on 8 vCPUs (AMD EPYC).", "r²SCAN single point, with a search for lower electronic states, in the DFT code (108 atoms): 302 s on 16 vCPUs (AMD EPYC).", "r²SCAN single point, with a search for lower electronic states, in the DFT code, 6 runs (108 to 177 atoms): 38 to 111 s each on one H200.", "PBEsol stresses of the perfect crystal, for its lattice, in the DFT code (1 atoms): 5 s on 16 vCPUs (AMD EPYC).", "PBEsol single point, with a search for lower electronic states, in the DFT code, 2 runs (108 atoms): 139 to 197 s each on 8 vCPUs (AMD EPYC).", "RPBE stresses of the perfect crystal, for its lattice, in the DFT code (1 atoms): 5 s on 16 vCPUs (AMD EPYC).", "RPBE single point, with a search for lower electronic states, in the DFT code, 2 runs (108 atoms): 145 to 190 s each on 8 vCPUs (AMD EPYC).", "r²SCAN relaxation (176 atoms): 16 s on one H100.", "r²SCAN relaxation, 10 runs (176 to 177 atoms): 409 to 772 s each on 16 vCPUs (AMD EPYC, Intel Xeon).", "r²SCAN single point, with a search for lower electronic states, in the DFT code, 6 runs (176 to 177 atoms): 927 to 1,963 s each on 32 vCPUs (AMD EPYC, Intel Xeon).", "PBEsol single point, with a search for lower electronic states, in the DFT code, 4 runs (176 to 177 atoms): 27 to 34 s each on one H200.", "RPBE single point, with a search for lower electronic states, in the DFT code, 4 runs (176 to 177 atoms): 27 to 37 s each on one H200.", "r²SCAN relaxation, 5 runs (176 to 177 atoms): 18 to 24 s each on one H200.", "PBEsol single point, with a search for lower electronic states, in the DFT code (176 atoms): 856 s on 16 vCPUs (AMD EPYC).", "RPBE single point, with a search for lower electronic states, in the DFT code (176 atoms): 926 s on 16 vCPUs (AMD EPYC)."]}